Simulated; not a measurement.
{"material": "Fm-3m KBr(100) on Pnma SrGd₂O₄(001)", "family": "junctions of semiconductors and insulators", "design": {"substrate": "SrGd2O4", "film": "KBr", "fit": 1}, "method": "One abrupt interface between two stoichiometric slabs in vacuum, at 0 K, with the film strained to the substrate. Indices are on the axes of each space group's standard setting. Each crystal was relaxed beforehand in r²SCAN+rVV10 in VASP. The learned potential PET-MAD ranked its faces and endings, and with D3 chose the arrangement, and but for magnetic metals and some other magnets set the film's thinning and inner displacements and each slab's far face, which DFT holds as they are. r²SCAN+rVV10 in our DFT code (PAW, 480 eV, dipole correction) relaxed up to 6 Å on each side of the interface, and the same atoms of each slab alone, for up to three pairs of endings. The values are those of the pair with the highest work of separation less the cost of its two cuts, which is the potential's less what the bare slabs gain in DFT. Band edges are those of the unstrained bulk crystals in HSE06, plus any spin–orbit shift from r²SCAN in VASP, lined up by the atoms' potentials in each slab's middle, and followed to the interface along any field there.", "check_against_measurements": {"summary": "The valence offsets were compared with published measurements on 103 pairs, whatever face was measured, and the conduction offsets on 40, many of them derived from measured gaps. They were 0.91 and 0.93 eV off (root mean square). Half of the valence offsets were within 0.38 eV, but 19 missed by over 1 eV, and the worst by 3.9 eV. Sorted afterwards, those with a face that is said to be made neutral by a partly filled plane, or with a warning of a field, did no better than predicting no change, and those with a gap of over 6 eV were about 1.2 eV off. The work and the dipole are unchecked. About a fifth of the library was added after this comparison: most of its magnets, ordered alloys and semimetals, every crystal of over 24 atoms, and those with Pr, Nd or a noble gas.", "properties": {"valence offset": {"bar": "missed, with a mean error in a change of 0.92 eV, against a bar of 0.35 and 1.76 for predicting no change", "least_change_taken_as_resolved": "0.95 eV"}, "conduction offset": {"bar": "missed, with a mean error in a change of 0.70 eV, against a bar of 0.35 and 1.42 for predicting no change", "least_change_taken_as_resolved": "0.95 eV"}}}, "known_limit": "Where our DFT code holds a lanthanide's 4f shell in the core, it uses pslibrary's PAW files with an added f projector. That projector was set by agreement with VASP, so a repeat in VASP isn't wholly independent. Our DFT code often warns that a k-mesh, which is shifted off Γ, lacks the crystal's symmetry. For 107 bulk crystals with that warning, the HSE06 gaps were within 0.1 eV of VASP's. Its effect on the slabs is untested.", "warnings": ["The 4f electrons of Gd are held in the core, as for a trivalent atom, by pslibrary's PAW files with an added f projector that was set by agreement with VASP.", "Only those faces of SrGd₂O₄ that have small cells were tried, so it may have one of lower energy.", "Nothing tests how far the two crystals would react in time, or whether this interface could be grown. Other faces, endings or oxygen contents can give very different values."], "substrate": {"formula": "SrGd2O4", "space_group": "Pnma", "lattice_lengths_A": [10.054, 3.45, 11.98], "face": "(001)", "cells_in_the_ending": 1, "outer_planes_before_relaxing": "O, O at 0.4 Å, Sr at 0.8 Å, Gd₂ at 1.3 Å", "on_the_relaxed_bare_face": "each element's outermost atom lies at a depth of 0.0 Å for O, 0.8 Å for Sr and 0.9 Å for Gd", "hse06_gap_eV": 5.09, "r2scan_rvv10_gap_without_spin_orbit_coupling_eV": 4.07, "spin_orbit_coupling_included": true, "bare_ionisation_energy_eV": 6.23, "bare_electron_affinity_eV": 1.14}, "film": {"formula": "KBr", "space_group": "Fm-3m", "lattice_lengths_A": [6.545, 6.545, 6.545], "face": "(100)", "cells_in_the_ending": 1, "outer_planes_before_relaxing": "KBr, KBr at 3.3 Å", "on_the_relaxed_bare_face": "each element's outermost atom lies at a depth of 0.0 Å for Br and 0.0 Å for K", "note": "The lattice lengths are the unstrained crystal's, and the bare levels the strained film's.", "hse06_gap_eV": 5.52, "r2scan_rvv10_gap_without_spin_orbit_coupling_eV": 5.05, "spin_orbit_coupling_included": true, "bare_ionisation_energy_eV": 6.5, "bare_electron_affinity_eV": 0.99}, "fit": "5 cells of KBr(100) on 3 of SrGd₂O₄(001), with [031] along [100], in 104.1 Å² and 228 atoms; the film is strained by +0.0% and −2.9% in the plane and +0.5% along its normal", "values": {"valence_offset_eV": -0.81, "conduction_offset_eV": -0.38, "work_of_separation_J_per_m2": 0.43, "shortest_distance_across_A": 2.71, "interface_dipole_eV": -0.53, "alignment": "staggered (type II), with the lower conduction edge in KBr and the higher valence edge in SrGd₂O₄"}, "standard_errors": {}, "definitions": {"valence_offset_eV": "The film's valence edge less the substrate's.", "conduction_offset_eV": "The film's conduction edge less the substrate's.", "work_of_separation_J_per_m2": "The energy to part the interface into two relaxed slabs, with the film still strained.", "shortest_distance_across_A": "The shortest distance between an atom of the substrate and one of the film.", "interface_dipole_eV": "How far joining raises the film's levels against the substrate's, from where a common vacuum level puts them."}, "search": ["the learned potential PET-MAD, with D3's dispersion, relaxed 32 placings, and has a work of separation of 0.52 J/m² for this one", "SrGd₂O₄ ends, before relaxing and in one cell of its face, in O, O at 0.4 Å, Sr at 0.8 Å, Gd₂ at 1.3 Å", "KBr ends, before relaxing and in one cell of its face, in KBr, KBr at 3.3 Å", "the potential has no spin, and was given Y in place of Gd"], "other_endings": [], "bonding": "shortest distance across 2.71 Å (K–O, the film's atom first); contacts within 1.17 times their covalent radii and 0.7 Å of both atoms' shortest: K–O 3.8 per nm² at 2.71–3.06 Å, Br–Sr 2.9 per nm² at 3.24–3.43 Å, Br–Gd 1.9 per nm² at 3.39–3.40 Å, K–Sr 1.0 per nm² at 3.94 Å, K–Gd 1.0 per nm² at 3.95 Å", "structure": {"cell_A": [[0.0, 10.054, 0.0], [-10.351, 0.0, 0.0], [0.0, 0.0, 56.0]], "symbols": "O O Sr Gd Gd O O O O Gd Gd Sr O O O O Sr Gd Gd O O O O Gd Gd Sr O O O O Sr Gd Gd O O O O Gd Gd Sr O O O O Sr Gd Gd O O O O Gd Gd Sr O O O O Sr Gd Gd O O O O Gd Gd Sr O O O O Sr Gd Gd O O O O Gd Gd Sr O O O O Sr Gd Gd O O O O Gd Gd Sr O O O O Sr Gd Gd O O O O Gd Gd Sr O O O O Sr Gd Gd O O O O Gd Gd Sr O O O O Sr Gd Gd O O O O Gd Gd Sr O O O O Sr Gd Gd O O O O Gd Gd Sr O O O O Sr Gd Gd O O O O Gd Gd Sr O O K Br K Br K Br K Br K Br K Br K Br K Br K Br K Br K Br K Br K Br K Br K Br K Br K Br K Br K Br K Br K Br K Br K Br K Br K Br K Br K Br K Br K Br K Br", "substrate_atoms": 168, "positions_from_the_learned_potential_A": [[-6.04, 5.3, 7.19], [-4.31, 2.18, 7.82], [-6.04, 7.5, 7.95], [-4.31, 4.38, 8.12], [-6.04, 0.98, 8.32], [-4.31, 9.36, 8.41], [-4.31, 6.48, 9.43], [-6.04, 3.81, 9.8], [-6.04, 0.71, 10.45], [-4.31, 9.22, 10.84], [-6.04, 5.78, 10.88], [-4.31, 2.59, 11.22], [-6.04, 7.95, 11.64], [-4.31, 5.13, 12.08], [-4.31, 0.11, 12.88], [-6.04, 2.87, 13.32], [-4.31, 7.54, 13.69], [-6.04, 0.75, 14.13], [-4.31, 4.19, 14.15], [-6.04, 5.76, 14.52], [-6.04, 8.74, 15.26], [-4.31, 1.31, 15.69], [-4.31, 4.3, 16.43], [-6.04, 5.86, 16.8], [-4.31, 9.31, 16.82], [-6.04, 2.51, 17.27], [-4.31, 7.18, 17.63], [-6.04, 9.95, 18.07], [-6.04, 4.92, 18.87], [-4.31, 2.15, 19.31], [-6.04, 7.54, 19.68], [-4.31, 4.28, 20.12], [-6.04, 0.83, 20.14], [-4.31, 9.33, 20.52], [-4.31, 6.34, 21.25], [-6.04, 3.72, 21.68], [-6.04, 0.73, 22.42], [-4.31, 9.22, 22.79], [-6.04, 5.77, 22.81], [-4.31, 2.51, 23.26], [-6.04, 7.9, 23.62], [-4.31, 5.13, 24.06], [-4.31, 0.17, 24.76], [-6.03, 2.92, 25.31], [-4.32, 7.56, 25.71], [-6.04, 0.74, 26.0], [-4.3, 4.19, 26.13], [-6.02, 5.7, 26.53], [-6.03, 8.84, 27.07], [-4.3, 1.37, 27.52], [-4.27, 4.24, 28.54], [-6.06, 5.83, 28.69], [-4.32, 9.36, 28.74], [-6.04, 2.4, 28.98], [-4.39, 7.16, 29.17], [-6.09, 0.14, 29.78], [-2.59, 5.3, 7.19], [-0.86, 2.18, 7.82], [-2.59, 7.5, 7.95], [-0.86, 4.38, 8.12], [-2.59, 0.98, 8.32], [-0.86, 9.36, 8.41], [-0.86, 6.48, 9.43], [-2.59, 3.81, 9.8], [-2.59, 0.71, 10.45], [-0.86, 9.22, 10.84], [-2.59, 5.78, 10.88], [-0.86, 2.59, 11.22], [-2.59, 7.95, 11.64], [-0.86, 5.13, 12.08], [-0.86, 0.11, 12.88], [-2.59, 2.87, 13.32], [-0.86, 7.54, 13.69], [-2.59, 0.75, 14.13], [-0.86, 4.19, 14.15], [-2.59, 5.76, 14.52], [-2.59, 8.74, 15.26], [-0.86, 1.31, 15.69], [-0.86, 4.3, 16.43], [-2.59, 5.86, 16.8], [-0.86, 9.31, 16.82], [-2.59, 2.51, 17.27], [-0.86, 7.18, 17.63], [-2.59, 9.95, 18.07], [-2.59, 4.92, 18.87], [-0.86, 2.15, 19.31], [-2.59, 7.54, 19.68], [-0.86, 4.28, 20.12], [-2.59, 0.83, 20.14], [-0.86, 9.33, 20.52], [-0.86, 6.34, 21.25], [-2.59, 3.72, 21.68], [-2.59, 0.73, 22.42], [-0.86, 9.22, 22.79], [-2.59, 5.77, 22.81], [-0.86, 2.51, 23.26], [-2.59, 7.9, 23.62], [-0.86, 5.13, 24.06], [-0.87, 0.16, 24.77], [-2.59, 2.93, 25.3], [-0.88, 7.56, 25.67], [-2.59, 0.75, 26.01], [-0.88, 4.18, 26.11], [-2.6, 5.72, 26.56], [-2.61, 8.84, 27.07], [-0.86, 1.4, 27.48], [-0.84, 4.31, 28.49], [-2.6, 5.95, 28.76], [-0.83, 9.35, 28.66], [-2.52, 2.38, 29.07], [-0.85, 7.18, 29.06], [-2.54, 0.1, 29.74], [-9.49, 5.3, 7.19], [-7.76, 2.18, 7.82], [-9.49, 7.5, 7.95], [-7.76, 4.38, 8.12], [-9.49, 0.98, 8.32], [-7.76, 9.36, 8.41], [-7.76, 6.48, 9.43], [-9.49, 3.81, 9.8], [-9.49, 0.71, 10.45], [-7.76, 9.22, 10.84], [-9.49, 5.78, 10.88], [-7.76, 2.59, 11.22], [-9.49, 7.95, 11.64], [-7.76, 5.13, 12.08], [-7.76, 0.11, 12.88], [-9.49, 2.87, 13.32], [-7.76, 7.54, 13.69], [-9.49, 0.75, 14.13], [-7.76, 4.19, 14.15], [-9.49, 5.76, 14.52], [-9.49, 8.74, 15.26], [-7.76, 1.31, 15.69], [-7.76, 4.3, 16.43], [-9.49, 5.86, 16.8], [-7.76, 9.31, 16.82], [-9.49, 2.51, 17.27], [-7.76, 7.18, 17.63], [-9.49, 9.95, 18.07], [-9.49, 4.92, 18.87], [-7.76, 2.15, 19.31], [-9.49, 7.54, 19.68], [-7.76, 4.28, 20.12], [-9.49, 0.83, 20.14], [-7.76, 9.33, 20.52], [-7.76, 6.34, 21.25], [-9.49, 3.72, 21.68], [-9.49, 0.73, 22.42], [-7.76, 9.22, 22.79], [-9.49, 5.77, 22.81], [-7.76, 2.51, 23.26], [-9.49, 7.9, 23.62], [-7.76, 5.13, 24.06], [-7.76, 0.17, 24.75], [-9.5, 2.91, 25.29], [-7.75, 7.55, 25.68], [-9.48, 0.75, 25.99], [-7.76, 4.16, 26.09], [-9.5, 5.74, 26.42], [-9.48, 8.81, 27.05], [-7.76, 1.37, 27.48], [-7.83, 4.26, 28.39], [-9.49, 5.97, 28.54], [-7.77, 9.32, 28.71], [-9.5, 2.43, 29.01], [-7.74, 7.13, 29.09], [-9.47, 0.16, 29.72], [-8.7, 8.31, 48.78], [-7.67, 1.27, 48.81], [-1.45, 9.32, 45.52], [-8.7, 8.31, 45.51], [-8.7, 8.31, 42.23], [-9.74, 5.3, 42.23], [-1.46, 9.32, 38.94], [-8.7, 8.31, 38.94], [-8.67, 8.32, 35.71], [-7.7, 1.32, 35.52], [-1.44, 9.4, 32.11], [-8.7, 8.16, 32.56], [-4.56, 0.26, 48.78], [-3.52, 3.28, 48.81], [-7.66, 1.27, 45.52], [-4.56, 0.27, 45.51], [-4.56, 0.27, 42.23], [-5.6, 7.31, 42.23], [-7.67, 1.27, 38.94], [-4.56, 0.27, 38.94], [-4.57, 0.23, 35.79], [-3.53, 3.33, 35.79], [-7.61, 0.93, 32.12], [-4.46, 0.44, 32.73], [-6.63, 4.28, 48.78], [-5.6, 7.3, 48.81], [-9.73, 5.3, 45.52], [-6.63, 4.29, 45.51], [-6.63, 4.29, 42.23], [-7.67, 1.27, 42.23], [-9.74, 5.3, 38.94], [-6.63, 4.29, 38.94], [-6.66, 4.29, 35.71], [-5.58, 7.25, 35.48], [-9.79, 5.36, 32.47], [-6.63, 4.24, 31.57], [-2.49, 6.3, 48.78], [-1.45, 9.31, 48.81], [-5.59, 7.31, 45.52], [-2.49, 6.3, 45.51], [-2.49, 6.3, 42.23], [-3.53, 3.28, 42.23], [-5.6, 7.31, 38.94], [-2.49, 6.3, 38.94], [-2.49, 6.35, 35.61], [-1.43, 9.32, 35.58], [-5.56, 7.63, 31.94], [-2.55, 6.17, 32.0], [-0.42, 2.27, 48.78], [-9.74, 5.29, 48.81], [-3.52, 3.28, 45.52], [-0.42, 2.28, 45.51], [-0.42, 2.28, 42.23], [-1.46, 9.32, 42.23], [-3.53, 3.28, 38.94], [-0.42, 2.28, 38.94], [-0.44, 2.25, 35.65], [-9.76, 5.26, 35.65], [-3.7, 3.39, 32.72], [-0.62, 2.54, 31.89]], "relaxed_positions_A": [[-6.04, 5.3, 7.19], [-4.31, 2.18, 7.82], [-6.04, 7.5, 7.95], [-4.31, 4.38, 8.12], [-6.04, 0.98, 8.32], [-4.31, 9.36, 8.41], [-4.31, 6.48, 9.43], [-6.04, 3.81, 9.8], [-6.04, 0.71, 10.45], [-4.31, 9.22, 10.84], [-6.04, 5.78, 10.88], [-4.31, 2.59, 11.22], [-6.04, 7.95, 11.64], [-4.31, 5.13, 12.08], [-4.31, 0.11, 12.88], [-6.04, 2.87, 13.32], [-4.31, 7.54, 13.69], [-6.04, 0.75, 14.13], [-4.31, 4.19, 14.15], [-6.04, 5.76, 14.52], [-6.04, 8.74, 15.26], [-4.31, 1.31, 15.69], [-4.31, 4.3, 16.43], [-6.04, 5.86, 16.8], [-4.31, 9.31, 16.82], [-6.04, 2.51, 17.27], [-4.31, 7.18, 17.63], [-6.04, 9.95, 18.07], [-6.04, 4.92, 18.87], [-4.31, 2.15, 19.31], [-6.04, 7.54, 19.68], [-4.31, 4.28, 20.12], [-6.04, 0.83, 20.14], [-4.31, 9.33, 20.52], [-4.31, 6.34, 21.25], [-6.04, 3.72, 21.68], [-6.04, 0.73, 22.42], [-4.31, 9.22, 22.79], [-6.04, 5.77, 22.81], [-4.31, 2.51, 23.26], [-6.04, 7.9, 23.62], [-4.31, 5.13, 24.06], [-4.31, 0.16, 24.8], [-6.02, 2.93, 25.29], [-4.31, 7.58, 25.71], [-6.03, 0.75, 26.05], [-4.3, 4.19, 26.16], [-6.02, 5.74, 26.56], [-6.03, 8.83, 27.15], [-4.3, 1.42, 27.58], [-4.27, 4.27, 28.59], [-6.05, 5.87, 28.76], [-4.31, 9.39, 28.84], [-6.04, 2.45, 29.05], [-4.39, 7.2, 29.34], [-6.09, 0.22, 29.87], [-2.59, 5.3, 7.19], [-0.86, 2.18, 7.82], [-2.59, 7.5, 7.95], [-0.86, 4.38, 8.12], [-2.59, 0.98, 8.32], [-0.86, 9.36, 8.41], [-0.86, 6.48, 9.43], [-2.59, 3.81, 9.8], [-2.59, 0.71, 10.45], [-0.86, 9.22, 10.84], [-2.59, 5.78, 10.88], [-0.86, 2.59, 11.22], [-2.59, 7.95, 11.64], [-0.86, 5.13, 12.08], [-0.86, 0.11, 12.88], [-2.59, 2.87, 13.32], [-0.86, 7.54, 13.69], [-2.59, 0.75, 14.13], [-0.86, 4.19, 14.15], [-2.59, 5.76, 14.52], [-2.59, 8.74, 15.26], [-0.86, 1.31, 15.69], [-0.86, 4.3, 16.43], [-2.59, 5.86, 16.8], [-0.86, 9.31, 16.82], [-2.59, 2.51, 17.27], [-0.86, 7.18, 17.63], [-2.59, 9.95, 18.07], [-2.59, 4.92, 18.87], [-0.86, 2.15, 19.31], [-2.59, 7.54, 19.68], [-0.86, 4.28, 20.12], [-2.59, 0.83, 20.14], [-0.86, 9.33, 20.52], [-0.86, 6.34, 21.25], [-2.59, 3.72, 21.68], [-2.59, 0.73, 22.42], [-0.86, 9.22, 22.79], [-2.59, 5.77, 22.81], [-0.86, 2.51, 23.26], [-2.59, 7.9, 23.62], [-0.86, 5.13, 24.06], [-0.87, 0.14, 24.82], [-2.59, 2.93, 25.29], [-0.88, 7.57, 25.67], [-2.59, 0.76, 26.06], [-0.87, 4.19, 26.15], [-2.59, 5.77, 26.58], [-2.6, 8.81, 27.17], [-0.86, 1.46, 27.54], [-0.84, 4.35, 28.54], [-2.59, 6.01, 28.81], [-0.83, 9.38, 28.76], [-2.52, 2.44, 29.12], [-0.84, 7.22, 29.27], [-2.54, 0.18, 29.83], [-9.49, 5.3, 7.19], [-7.76, 2.18, 7.82], [-9.49, 7.5, 7.95], [-7.76, 4.38, 8.12], [-9.49, 0.98, 8.32], [-7.76, 9.36, 8.41], [-7.76, 6.48, 9.43], [-9.49, 3.81, 9.8], [-9.49, 0.71, 10.45], [-7.76, 9.22, 10.84], [-9.49, 5.78, 10.88], [-7.76, 2.59, 11.22], [-9.49, 7.95, 11.64], [-7.76, 5.13, 12.08], [-7.76, 0.11, 12.88], [-9.49, 2.87, 13.32], [-7.76, 7.54, 13.69], [-9.49, 0.75, 14.13], [-7.76, 4.19, 14.15], [-9.49, 5.76, 14.52], [-9.49, 8.74, 15.26], [-7.76, 1.31, 15.69], [-7.76, 4.3, 16.43], [-9.49, 5.86, 16.8], [-7.76, 9.31, 16.82], [-9.49, 2.51, 17.27], [-7.76, 7.18, 17.63], [-9.49, 9.95, 18.07], [-9.49, 4.92, 18.87], [-7.76, 2.15, 19.31], [-9.49, 7.54, 19.68], [-7.76, 4.28, 20.12], [-9.49, 0.83, 20.14], [-7.76, 9.33, 20.52], [-7.76, 6.34, 21.25], [-9.49, 3.72, 21.68], [-9.49, 0.73, 22.42], [-7.76, 9.22, 22.79], [-9.49, 5.77, 22.81], [-7.76, 2.51, 23.26], [-9.49, 7.9, 23.62], [-7.76, 5.13, 24.06], [-7.76, 0.16, 24.8], [-9.5, 2.91, 25.28], [-7.74, 7.57, 25.67], [-9.48, 0.76, 26.05], [-7.76, 4.17, 26.12], [-9.5, 5.78, 26.45], [-9.47, 8.78, 27.14], [-7.76, 1.43, 27.54], [-7.83, 4.3, 28.44], [-9.48, 6.03, 28.61], [-7.77, 9.34, 28.8], [-9.5, 2.49, 29.08], [-7.73, 7.16, 29.27], [-9.47, 0.24, 29.82], [-8.72, 8.33, 48.83], [-7.69, 1.3, 48.86], [-1.47, 9.34, 45.57], [-8.72, 8.34, 45.56], [-8.73, 8.34, 42.28], [-9.76, 5.32, 42.28], [-1.48, 9.34, 38.99], [-8.73, 8.34, 38.99], [-8.7, 8.35, 35.78], [-7.72, 1.35, 35.61], [-1.45, 9.43, 32.17], [-8.71, 8.22, 32.67], [-4.58, 0.29, 48.83], [-3.55, 3.31, 48.86], [-7.68, 1.3, 45.57], [-4.58, 0.3, 45.56], [-4.59, 0.3, 42.28], [-5.62, 7.33, 42.28], [-7.69, 1.3, 38.99], [-4.59, 0.3, 38.99], [-4.6, 0.26, 35.83], [-3.56, 3.35, 35.83], [-7.64, 0.97, 32.16], [-4.47, 0.45, 32.78], [-6.65, 4.31, 48.83], [-5.62, 7.33, 48.86], [-9.75, 5.32, 45.57], [-6.65, 4.32, 45.56], [-6.66, 4.32, 42.28], [-7.69, 1.3, 42.28], [-9.76, 5.32, 38.99], [-6.66, 4.32, 38.99], [-6.68, 4.33, 35.71], [-5.61, 7.28, 35.62], [-9.82, 5.43, 32.5], [-6.68, 4.25, 31.66], [-2.51, 6.32, 48.83], [-1.48, 9.34, 48.86], [-5.61, 7.33, 45.57], [-2.51, 6.33, 45.56], [-2.52, 6.33, 42.28], [-3.55, 3.31, 42.28], [-5.62, 7.33, 38.99], [-2.52, 6.33, 38.99], [-2.52, 6.39, 35.62], [-1.45, 9.35, 35.68], [-5.6, 7.64, 31.95], [-2.58, 6.24, 32.19], [-0.44, 2.3, 48.83], [-9.76, 5.32, 48.86], [-3.54, 3.31, 45.57], [-0.44, 2.31, 45.56], [-0.45, 2.31, 42.28], [-1.48, 9.34, 42.28], [-3.55, 3.31, 38.99], [-0.45, 2.31, 38.99], [-0.47, 2.28, 35.63], [-9.78, 5.29, 35.71], [-3.72, 3.41, 32.75], [-0.63, 2.58, 31.98]], "largest_force_eV_per_A": 0.048}, "run_times": ["structure search with the learned potential PET-MAD and D3 (228 atoms): 385 s on 16 vCPUs (AMD EPYC).", "r²SCAN+rVV10 potentials and edges of a bulk crystal in our DFT code (28 atoms): 7 s on 16 vCPUs (AMD EPYC).", "HSE06 band edges of a bulk crystal in our DFT code (28 atoms): 85 s on 60 vCPUs (AMD EPYC).", "r²SCAN+rVV10 potentials and edges of a bulk crystal in our DFT code (2 atoms): 4 s on 16 vCPUs (AMD EPYC).", "HSE06 band edges of a bulk crystal in our DFT code (2 atoms): 13 s on 16 vCPUs (Intel Xeon).", "r²SCAN+rVV10 relaxation of a slab in our DFT code, 2 runs (168 to 228 atoms): 1,202 to 3,956 s each on 16 vCPUs (AMD EPYC).", "r²SCAN+rVV10 single point of a slab in our DFT code, 2 runs (168 to 228 atoms): 392 to 629 s each on 16 vCPUs (AMD EPYC).", "r²SCAN+rVV10 relaxation of a slab in our DFT code (60 atoms): 33 s on 16 vCPUs (AMD EPYC).", "r²SCAN+rVV10 single point of a slab in our DFT code (60 atoms): 25 s on 16 vCPUs (Intel Xeon)."]}